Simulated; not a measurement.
{"series": "Thermal ALD from Ir(cod)Cp and O3 and then H2", "what_changes": "the film or its face", "about": "These values are gathered from the members' own records, and the series may have further members that aren't given here. A pair of members is compared in the methods that have both. The methods disagree on it if two put it in opposite orders, each by more than any stated margin, and it's otherwise too close to tell if one is within that margin. Signs are counted likewise. A percentage is null where the mean size is within the margin. Agreement between methods doesn't show that they're right.", "quantities": [{"quantity": "the lowest temperature at which the film grows, limited or not, in K", "methods_and_checks": ["Our own mean-field simulations of thermal ALD on one face of the film, every 25 °C from 50 to 650 °C, with rate constants from plane-wave DFT: rev-vdW-DF2's structures and vibrations, and each functional's single points. Doses are 10 Pa of the precursor for 2 s and 100 Pa of each co-reactant for 10 s. optB88-vdW is close kin to rev-vdW-DF2, and RPBE has no dispersion, which can give a molecule a false barrier to landing. The model has only the film's own surface and buries free carbon only where a quantity says so, so it can miss the decomposition that ends a real window. It assumes that by-products never return, so that an uphill cycle can run, that a dose of Si or B limits itself, and that just one layer of a compound film can react in a cycle, and mixes freely. It also assumes that H and a co-reactant's own species don't crowd the precursor's, though in DFT's layers they do. Many windows rest on that, so a note gives rev-vdW-DF2's value with shared crowding where it differs. Each cycle has its own list of steps, whose choice can change a carbon-bearing precursor's growth hundreds of times, and decide whether there is any. A full layer can jam, since a step's products need their whole size in it, which can give a false lack of growth. Growth can be very sensitive to those sizes: making one residue 7% smaller cut one cycle's a hundredfold, and giving fragments that differ only in H their own sizes, in place of one, moved some onsets by over 200 K, in several functionals alike. Growth counts as the film's where it's near its composition, the precursor doesn't go on depositing with its residues, and no one foreign solid stays favoured, with over one atom a nm² of its foreign elements on the face, through all the doses (in unlimited growth, the precursor's) of the last cycle, or of most of the last ones where they swing. One usually is after some dose, so a real film may be impure. Growth doesn't count as self-limited where a longer dose of the precursor, or of a co-reactant with Al or Zn, was found to raise the deposit steeply, to several layers. All four functionals put every checked deposition from a halide, a carbonyl or RuO4 too far uphill, by about half of its enthalpy's mean size, so a lack of growth, or etching, may be false even where they agree. This model missed our pass mark against published processes (70% of each outcome right, and temperatures within 50 K, better than guessing their median and 75% in order). So did an earlier version, whose cases guided its changes. It ran at its own doses, on flat faces, and is fitted to no case, but wasn't built blind to any. Growth counted, self-limited or not, at any temperature that the paper tried, unless one foreign solid stayed favoured. The figures are rev-vdW-DF2's. Its new cases are too few for a pass. Of 6 processes that grew the metal, it grew it in 3, but all of those are just old cases with one more dose. In 6 that grew an oxide or a nitride, it grew no metal, but nothing else either. For 7 precursors, its temperatures of decomposition were a mean 219 K from the published ones (42% of the absolute temperature; +162 K with its sign), or 120 K (23%; +40 K) if their carbon can become graphite, against 85 K for guessing their median. Many of the published ones are only upper bounds, and one is disputed. On the old cases, which are no test of the changes, it grew the metal in 19 of the 24 that did (RPBE in 4, and rev-vdW-DF2 in 2 if every adsorbate crowds every other), and wrongly in 3 of the 11 that didn't. It was off by 78 K (16%; +58 K) in 18 lowest reported temperatures of growth, against 47 K for guessing, and by 267 K (50%; +255 K) in 8 of decomposition, or 126 K (24%; +37 K) with graphite, against 86 K. Temperatures outside 50 to 650 °C count as those ends, and without graphite 9 of the 15 precursors didn't decompose below 650 °C. Most of the processes that grew the metal burn the ligands of Ru, Rh or Ir, and none confirms the model's growth from a chloride, or of a silicide or an aluminide. The model also missed our pass mark on published processes for Co, Cu, Ni, Pt, W and four nitrides, with no silicide or aluminide among them. They were listed beforehand, but the model was then changed after runs on closely related cycles, and a few weren't calculated. In rev-vdW-DF2 it grew the metal in 13 of 15 that did (7 if every adsorbate crowds every other, and 4 in RPBE), though two of those were only a Cu precursor's own decomposition. The count stayed at 13 until more of nitrogen's steps were added, which made it 14, but that came after these results had been seen, so the gain is no test. It grew the metal in just 2 of 12 more that had been set aside as poorer tests. It grew a conducting nitride in 2 of 10 that did, and only from 450 °C. Of 28 that gave an oxide, another nitride or nothing, it wrongly grew the conductor in 11 (4 with that crowding), and nothing in 14. With O₂ or O₃ as the only co-reactant, all 12 processes of Co, Cu, Ni and W really gave oxides, but it gave the metal in 7. It was off by a mean 122 K (23% of the absolute temperature; +89 K with its sign) in 11 lowest reported temperatures of growth, most of all on the nitrides, against 79 K for guessing their median. In 11 temperatures of decomposition, many only bounds and none on Cu or Ni, it was off by 264 K (51%; +264 K), or 135 K (26%; +84 K) with graphite, against 66 K. Those figures count as 650 °C the 2 that didn't grow below that, and the 7 that didn't decompose (1 with graphite)."], "members": [{"member": "Ir(100)", "note": "None up to 923 K in RPBE. With shared crowding, 523 K. At 300 °C rev-vdW-DF2 favours solid C after Ir(cod)Cp, by 1.38 eV an atom; and IrO2 after O3, by 0.43 eV an atom. The model keeps such atoms on top, for another dose to remove, so a real film may be less pure, or that solid. The precursor's carbon has no sink in the model's main runs, so any that stays shuts the face, and limits the growth by assumption. A lack of deposition by the precursor alone, or a window's upper end, is therefore no sign that it's stable. In the other limit, if its carbon can also become graphite with no barrier, which may be too easy, the precursor alone first goes on depositing at 300 °C in rev-vdW-DF2. Only bare C atoms and chains become graphite, so any other fragments can jam the face, and delay that by over 100 K. IrO2 or IrO3 leaves as fast as its vapour pressure in the model allows at 325 to 650 °C in rev-vdW-DF2; 500 to 650 °C in r²SCAN+rVV10; 350 to 650 °C in optB88-vdW. That rate is an upper bound, and the pressure can be several powers of ten off, so any etching, onset or end of growth there is unsure. Up to 400 °C the film is etched as IrO3 in only some functionals (375 to 400 °C in rev-vdW-DF2; 400 °C in optB88-vdW; 50 to 400 °C in RPBE), so that may be their error. At 50 °C that gas's vapour pressure is about 1e-21 Pa in rev-vdW-DF2, 1e-30 Pa in r²SCAN+rVV10, 1e-22 Pa in optB88-vdW and 1e2 Pa in RPBE.", "rev-vdW-DF2": 498.0, "r²SCAN+rVV10": 523.0, "optB88-vdW": 498.0}, {"member": "Ir(111)", "note": "None up to 923 K in RPBE. With shared crowding, 598 K. At 350 °C rev-vdW-DF2 favours solid C after Ir(cod)Cp, by 0.85 eV an atom; and IrO2 after O3, by 0.95 eV an atom. The model keeps such atoms on top, for another dose to remove, so a real film may be less pure, or that solid. The precursor's carbon has no sink in the model's main runs, so any that stays shuts the face, and limits the growth by assumption. A lack of deposition by the precursor alone, or a window's upper end, is therefore no sign that it's stable. In the other limit, if its carbon can also become graphite with no barrier, which may be too easy, the precursor alone first goes on depositing at 450 °C in rev-vdW-DF2. Only bare C atoms and chains become graphite, so any other fragments can jam the face, and delay that by over 100 K. IrO2 or IrO3 leaves as fast as its vapour pressure in the model allows at 325 to 350 and 425 to 650 °C in rev-vdW-DF2; 500 to 650 °C in r²SCAN+rVV10; 325 to 650 °C in optB88-vdW. That rate is an upper bound, and the pressure can be several powers of ten off, so any etching, onset or end of growth there is unsure. Up to 400 °C the film is etched as IrO3 in only some functionals (400 °C in rev-vdW-DF2; 400 °C in optB88-vdW; 50 to 400 °C in RPBE), so that may be their error. At 50 °C that gas's vapour pressure is about 1e-21 Pa in rev-vdW-DF2, 1e-30 Pa in r²SCAN+rVV10, 1e-22 Pa in optB88-vdW and 1e2 Pa in RPBE.", "rev-vdW-DF2": 573.0, "r²SCAN+rVV10": 598.0, "optB88-vdW": 548.0}, {"member": "Ir(211)", "note": "None up to 923 K in RPBE. With shared crowding, 498 K. At 250 °C rev-vdW-DF2 favours solid C after Ir(cod)Cp, by 1.42 eV an atom; and IrO2 after O3, by 1.14 eV an atom. The model keeps such atoms on top, for another dose to remove, so a real film may be less pure, or that solid. In the model all sites are alike, and each fragment and top has the best place that was found, so on this face every site can act as the step's edge, and the terraces have no paths of their own. As the precursor lands, a ligand already lets go of much of its hold on the metal, so its binding includes that, and its first barriers aren't those of the whole molecule. Whether a search finds such a form is partly chance, and can make similar precursors' binding differ by over 2 eV. The precursor's carbon has no sink in the model's main runs, so any that stays shuts the face, and limits the growth by assumption. A lack of deposition by the precursor alone, or a window's upper end, is therefore no sign that it's stable. In the other limit, if its carbon can also become graphite with no barrier, which may be too easy, the precursor alone first goes on depositing at 400 °C in rev-vdW-DF2. Only bare C atoms and chains become graphite, so any other fragments can jam the face, and delay that by over 100 K. IrO2 or IrO3 leaves as fast as its vapour pressure in the model allows at 325 and 400 to 650 °C in rev-vdW-DF2; 500 to 650 °C in r²SCAN+rVV10; 325 to 650 °C in optB88-vdW; 75 °C in RPBE. That rate is an upper bound, and the pressure can be several powers of ten off, so any etching, onset or end of growth there is unsure. At 125 to 150 °C in rev-vdW-DF2 the cycles don't settle, but swing, and their mean is given. Such swings need the model's uniform layer, and may not be real. Up to 400 °C the film is etched as IrO3 in only some functionals (400 °C in rev-vdW-DF2; 400 °C in optB88-vdW; 50 to 400 °C in RPBE), so that may be their error. At 50 °C that gas's vapour pressure is about 1e-21 Pa in rev-vdW-DF2, 1e-30 Pa in r²SCAN+rVV10, 1e-22 Pa in optB88-vdW and 1e2 Pa in RPBE.", "rev-vdW-DF2": 398.0, "r²SCAN+rVV10": 473.0, "optB88-vdW": 448.0}], "agreement": {"margin": 25.0, "all methods": {"on_each_member's_sign": {"agree": 3, "disagree": 0}, "on_each_pair's_order": {"agree": 3, "disagree": 0}}, "r²SCAN+rVV10 against rev-vdW-DF2": {"on_each_member's_sign": {"agree": 3, "disagree": 0}, "on_each_pair's_order": {"agree": 3, "disagree": 0}, "mean_difference": 41.7, "mean_absolute_difference_as_percent_of_the_mean_size": 8.5, "mean_absolute_difference_in_changes_between_members_as_percent_of_their_mean_size": 28.6}, "optB88-vdW against rev-vdW-DF2": {"on_each_member's_sign": {"agree": 3, "disagree": 0}, "on_each_pair's_order": {"agree": 3, "disagree": 0}, "mean_difference": 8.33, "mean_absolute_difference_as_percent_of_the_mean_size": 5.1, "mean_absolute_difference_in_changes_between_members_as_percent_of_their_mean_size": 42.9}}}, {"quantity": "the lowest temperature at which one dose of the precursor by itself leaves a C atom a nm² in broken ligands, in K", "methods_and_checks": ["Our own mean-field simulations of thermal ALD on one face of the film, every 25 °C from 50 to 650 °C, with rate constants from plane-wave DFT: rev-vdW-DF2's structures and vibrations, and each functional's single points. Doses are 10 Pa of the precursor for 2 s and 100 Pa of each co-reactant for 10 s. optB88-vdW is close kin to rev-vdW-DF2, and RPBE has no dispersion, which can give a molecule a false barrier to landing. The model has only the film's own surface and buries free carbon only where a quantity says so, so it can miss the decomposition that ends a real window. It assumes that by-products never return, so that an uphill cycle can run, that a dose of Si or B limits itself, and that just one layer of a compound film can react in a cycle, and mixes freely. It also assumes that H and a co-reactant's own species don't crowd the precursor's, though in DFT's layers they do. Many windows rest on that, so a note gives rev-vdW-DF2's value with shared crowding where it differs. Each cycle has its own list of steps, whose choice can change a carbon-bearing precursor's growth hundreds of times, and decide whether there is any. A full layer can jam, since a step's products need their whole size in it, which can give a false lack of growth. Growth can be very sensitive to those sizes: making one residue 7% smaller cut one cycle's a hundredfold, and giving fragments that differ only in H their own sizes, in place of one, moved some onsets by over 200 K, in several functionals alike. Growth counts as the film's where it's near its composition, the precursor doesn't go on depositing with its residues, and no one foreign solid stays favoured, with over one atom a nm² of its foreign elements on the face, through all the doses (in unlimited growth, the precursor's) of the last cycle, or of most of the last ones where they swing. One usually is after some dose, so a real film may be impure. Growth doesn't count as self-limited where a longer dose of the precursor, or of a co-reactant with Al or Zn, was found to raise the deposit steeply, to several layers. All four functionals put every checked deposition from a halide, a carbonyl or RuO4 too far uphill, by about half of its enthalpy's mean size, so a lack of growth, or etching, may be false even where they agree. This model missed our pass mark against published processes (70% of each outcome right, and temperatures within 50 K, better than guessing their median and 75% in order). So did an earlier version, whose cases guided its changes. It ran at its own doses, on flat faces, and is fitted to no case, but wasn't built blind to any. Growth counted, self-limited or not, at any temperature that the paper tried, unless one foreign solid stayed favoured. The figures are rev-vdW-DF2's. Its new cases are too few for a pass. Of 6 processes that grew the metal, it grew it in 3, but all of those are just old cases with one more dose. In 6 that grew an oxide or a nitride, it grew no metal, but nothing else either. For 7 precursors, its temperatures of decomposition were a mean 219 K from the published ones (42% of the absolute temperature; +162 K with its sign), or 120 K (23%; +40 K) if their carbon can become graphite, against 85 K for guessing their median. Many of the published ones are only upper bounds, and one is disputed. On the old cases, which are no test of the changes, it grew the metal in 19 of the 24 that did (RPBE in 4, and rev-vdW-DF2 in 2 if every adsorbate crowds every other), and wrongly in 3 of the 11 that didn't. It was off by 78 K (16%; +58 K) in 18 lowest reported temperatures of growth, against 47 K for guessing, and by 267 K (50%; +255 K) in 8 of decomposition, or 126 K (24%; +37 K) with graphite, against 86 K. Temperatures outside 50 to 650 °C count as those ends, and without graphite 9 of the 15 precursors didn't decompose below 650 °C. Most of the processes that grew the metal burn the ligands of Ru, Rh or Ir, and none confirms the model's growth from a chloride, or of a silicide or an aluminide. The model also missed our pass mark on published processes for Co, Cu, Ni, Pt, W and four nitrides, with no silicide or aluminide among them. They were listed beforehand, but the model was then changed after runs on closely related cycles, and a few weren't calculated. In rev-vdW-DF2 it grew the metal in 13 of 15 that did (7 if every adsorbate crowds every other, and 4 in RPBE), though two of those were only a Cu precursor's own decomposition. The count stayed at 13 until more of nitrogen's steps were added, which made it 14, but that came after these results had been seen, so the gain is no test. It grew the metal in just 2 of 12 more that had been set aside as poorer tests. It grew a conducting nitride in 2 of 10 that did, and only from 450 °C. Of 28 that gave an oxide, another nitride or nothing, it wrongly grew the conductor in 11 (4 with that crowding), and nothing in 14. With O₂ or O₃ as the only co-reactant, all 12 processes of Co, Cu, Ni and W really gave oxides, but it gave the metal in 7. It was off by a mean 122 K (23% of the absolute temperature; +89 K with its sign) in 11 lowest reported temperatures of growth, most of all on the nitrides, against 79 K for guessing their median. In 11 temperatures of decomposition, many only bounds and none on Cu or Ni, it was off by 264 K (51%; +264 K), or 135 K (26%; +84 K) with graphite, against 66 K. Those figures count as 650 °C the 2 that didn't grow below that, and the 7 that didn't decompose (1 with graphite)."], "members": [{"member": "Ir(100)", "note": "Perhaps lower in rev-vdW-DF2, r²SCAN+rVV10 and optB88-vdW. The precursor's carbon has no sink in the model's main runs, so any that stays shuts the face, and limits the growth by assumption. A lack of deposition by the precursor alone, or a window's upper end, is therefore no sign that it's stable. In the other limit, if its carbon can also become graphite with no barrier, which may be too easy, the precursor alone first goes on depositing at 300 °C in rev-vdW-DF2. Only bare C atoms and chains become graphite, so any other fragments can jam the face, and delay that by over 100 K.", "rev-vdW-DF2": 323.0, "r²SCAN+rVV10": 323.0, "optB88-vdW": 323.0, "RPBE": 773.0}, {"member": "Ir(111)", "note": "None up to 923 K in RPBE. Perhaps lower in rev-vdW-DF2, r²SCAN+rVV10 and optB88-vdW. The precursor's carbon has no sink in the model's main runs, so any that stays shuts the face, and limits the growth by assumption. A lack of deposition by the precursor alone, or a window's upper end, is therefore no sign that it's stable. In the other limit, if its carbon can also become graphite with no barrier, which may be too easy, the precursor alone first goes on depositing at 450 °C in rev-vdW-DF2. Only bare C atoms and chains become graphite, so any other fragments can jam the face, and delay that by over 100 K.", "rev-vdW-DF2": 323.0, "r²SCAN+rVV10": 323.0, "optB88-vdW": 323.0}, {"member": "Ir(211)", "note": "Perhaps lower in rev-vdW-DF2, r²SCAN+rVV10, optB88-vdW and RPBE. In the model all sites are alike, and each fragment and top has the best place that was found, so on this face every site can act as the step's edge, and the terraces have no paths of their own. As the precursor lands, a ligand already lets go of much of its hold on the metal, so its binding includes that, and its first barriers aren't those of the whole molecule. Whether a search finds such a form is partly chance, and can make similar precursors' binding differ by over 2 eV. The precursor's carbon has no sink in the model's main runs, so any that stays shuts the face, and limits the growth by assumption. A lack of deposition by the precursor alone, or a window's upper end, is therefore no sign that it's stable. In the other limit, if its carbon can also become graphite with no barrier, which may be too easy, the precursor alone first goes on depositing at 400 °C in rev-vdW-DF2. Only bare C atoms and chains become graphite, so any other fragments can jam the face, and delay that by over 100 K.", "rev-vdW-DF2": 323.0, "r²SCAN+rVV10": 323.0, "optB88-vdW": 323.0, "RPBE": 323.0}], "agreement": {"margin": 25.0, "all methods but RPBE": {"on_each_member's_sign": {"agree": 3, "disagree": 0}, "on_each_pair's_order": {"agree": 0, "disagree": 0, "too_close_to_tell": 3}}, "all methods": {"on_each_member's_sign": {"agree": 3, "disagree": 0}, "on_each_pair's_order": {"agree": 0, "disagree": 0, "too_close_to_tell": 3}}, "r²SCAN+rVV10 against rev-vdW-DF2": {"on_each_member's_sign": {"agree": 3, "disagree": 0}, "on_each_pair's_order": {"agree": 0, "disagree": 0, "too_close_to_tell": 3}, "mean_difference": 0.0, "mean_absolute_difference_as_percent_of_the_mean_size": 0.0, "mean_absolute_difference_in_changes_between_members_as_percent_of_their_mean_size": null}, "optB88-vdW against rev-vdW-DF2": {"on_each_member's_sign": {"agree": 3, "disagree": 0}, "on_each_pair's_order": {"agree": 0, "disagree": 0, "too_close_to_tell": 3}, "mean_difference": 0.0, "mean_absolute_difference_as_percent_of_the_mean_size": 0.0, "mean_absolute_difference_in_changes_between_members_as_percent_of_their_mean_size": null}, "RPBE against rev-vdW-DF2": {"on_each_member's_sign": {"agree": 2, "disagree": 0}, "on_each_pair's_order": {"agree": 0, "disagree": 0, "too_close_to_tell": 1}, "mean_difference": 225.0, "mean_absolute_difference_as_percent_of_the_mean_size": 69.7, "mean_absolute_difference_in_changes_between_members_as_percent_of_their_mean_size": null}}}, {"quantity": "the lowest temperature at which the precursor by itself goes on depositing if its carbon can also become graphite with no barrier, in K", "methods_and_checks": ["Our own mean-field simulations of thermal ALD on one face of the film, every 25 °C from 50 to 650 °C, with rate constants from plane-wave DFT: rev-vdW-DF2's structures and vibrations, and each functional's single points. Doses are 10 Pa of the precursor for 2 s and 100 Pa of each co-reactant for 10 s. optB88-vdW is close kin to rev-vdW-DF2, and RPBE has no dispersion, which can give a molecule a false barrier to landing. The model has only the film's own surface and buries free carbon only where a quantity says so, so it can miss the decomposition that ends a real window. It assumes that by-products never return, so that an uphill cycle can run, that a dose of Si or B limits itself, and that just one layer of a compound film can react in a cycle, and mixes freely. It also assumes that H and a co-reactant's own species don't crowd the precursor's, though in DFT's layers they do. Many windows rest on that, so a note gives rev-vdW-DF2's value with shared crowding where it differs. Each cycle has its own list of steps, whose choice can change a carbon-bearing precursor's growth hundreds of times, and decide whether there is any. A full layer can jam, since a step's products need their whole size in it, which can give a false lack of growth. Growth can be very sensitive to those sizes: making one residue 7% smaller cut one cycle's a hundredfold, and giving fragments that differ only in H their own sizes, in place of one, moved some onsets by over 200 K, in several functionals alike. Growth counts as the film's where it's near its composition, the precursor doesn't go on depositing with its residues, and no one foreign solid stays favoured, with over one atom a nm² of its foreign elements on the face, through all the doses (in unlimited growth, the precursor's) of the last cycle, or of most of the last ones where they swing. One usually is after some dose, so a real film may be impure. Growth doesn't count as self-limited where a longer dose of the precursor, or of a co-reactant with Al or Zn, was found to raise the deposit steeply, to several layers. All four functionals put every checked deposition from a halide, a carbonyl or RuO4 too far uphill, by about half of its enthalpy's mean size, so a lack of growth, or etching, may be false even where they agree. This model missed our pass mark against published processes (70% of each outcome right, and temperatures within 50 K, better than guessing their median and 75% in order). So did an earlier version, whose cases guided its changes. It ran at its own doses, on flat faces, and is fitted to no case, but wasn't built blind to any. Growth counted, self-limited or not, at any temperature that the paper tried, unless one foreign solid stayed favoured. The figures are rev-vdW-DF2's. Its new cases are too few for a pass. Of 6 processes that grew the metal, it grew it in 3, but all of those are just old cases with one more dose. In 6 that grew an oxide or a nitride, it grew no metal, but nothing else either. For 7 precursors, its temperatures of decomposition were a mean 219 K from the published ones (42% of the absolute temperature; +162 K with its sign), or 120 K (23%; +40 K) if their carbon can become graphite, against 85 K for guessing their median. Many of the published ones are only upper bounds, and one is disputed. On the old cases, which are no test of the changes, it grew the metal in 19 of the 24 that did (RPBE in 4, and rev-vdW-DF2 in 2 if every adsorbate crowds every other), and wrongly in 3 of the 11 that didn't. It was off by 78 K (16%; +58 K) in 18 lowest reported temperatures of growth, against 47 K for guessing, and by 267 K (50%; +255 K) in 8 of decomposition, or 126 K (24%; +37 K) with graphite, against 86 K. Temperatures outside 50 to 650 °C count as those ends, and without graphite 9 of the 15 precursors didn't decompose below 650 °C. Most of the processes that grew the metal burn the ligands of Ru, Rh or Ir, and none confirms the model's growth from a chloride, or of a silicide or an aluminide. The model also missed our pass mark on published processes for Co, Cu, Ni, Pt, W and four nitrides, with no silicide or aluminide among them. They were listed beforehand, but the model was then changed after runs on closely related cycles, and a few weren't calculated. In rev-vdW-DF2 it grew the metal in 13 of 15 that did (7 if every adsorbate crowds every other, and 4 in RPBE), though two of those were only a Cu precursor's own decomposition. The count stayed at 13 until more of nitrogen's steps were added, which made it 14, but that came after these results had been seen, so the gain is no test. It grew the metal in just 2 of 12 more that had been set aside as poorer tests. It grew a conducting nitride in 2 of 10 that did, and only from 450 °C. Of 28 that gave an oxide, another nitride or nothing, it wrongly grew the conductor in 11 (4 with that crowding), and nothing in 14. With O₂ or O₃ as the only co-reactant, all 12 processes of Co, Cu, Ni and W really gave oxides, but it gave the metal in 7. It was off by a mean 122 K (23% of the absolute temperature; +89 K with its sign) in 11 lowest reported temperatures of growth, most of all on the nitrides, against 79 K for guessing their median. In 11 temperatures of decomposition, many only bounds and none on Cu or Ni, it was off by 264 K (51%; +264 K), or 135 K (26%; +84 K) with graphite, against 66 K. Those figures count as 650 °C the 2 that didn't grow below that, and the 7 that didn't decompose (1 with graphite)."], "members": [{"member": "Ir(100)", "note": "No temperature can be given in RPBE. The precursor's carbon has no sink in the model's main runs, so any that stays shuts the face, and limits the growth by assumption. A lack of deposition by the precursor alone, or a window's upper end, is therefore no sign that it's stable. In the other limit, if its carbon can also become graphite with no barrier, which may be too easy, the precursor alone first goes on depositing at 300 °C in rev-vdW-DF2. Only bare C atoms and chains become graphite, so any other fragments can jam the face, and delay that by over 100 K.", "rev-vdW-DF2": 573.0, "r²SCAN+rVV10": 573.0, "optB88-vdW": 598.0}, {"member": "Ir(111)", "note": "No temperature can be given in RPBE. With shared crowding, 698 K. The precursor's carbon has no sink in the model's main runs, so any that stays shuts the face, and limits the growth by assumption. A lack of deposition by the precursor alone, or a window's upper end, is therefore no sign that it's stable. In the other limit, if its carbon can also become graphite with no barrier, which may be too easy, the precursor alone first goes on depositing at 450 °C in rev-vdW-DF2. Only bare C atoms and chains become graphite, so any other fragments can jam the face, and delay that by over 100 K.", "rev-vdW-DF2": 723.0, "r²SCAN+rVV10": 773.0, "optB88-vdW": 748.0}, {"member": "Ir(211)", "note": "With shared crowding, 648 K. In the model all sites are alike, and each fragment and top has the best place that was found, so on this face every site can act as the step's edge, and the terraces have no paths of their own. As the precursor lands, a ligand already lets go of much of its hold on the metal, so its binding includes that, and its first barriers aren't those of the whole molecule. Whether a search finds such a form is partly chance, and can make similar precursors' binding differ by over 2 eV. The precursor's carbon has no sink in the model's main runs, so any that stays shuts the face, and limits the growth by assumption. A lack of deposition by the precursor alone, or a window's upper end, is therefore no sign that it's stable. In the other limit, if its carbon can also become graphite with no barrier, which may be too easy, the precursor alone first goes on depositing at 400 °C in rev-vdW-DF2. Only bare C atoms and chains become graphite, so any other fragments can jam the face, and delay that by over 100 K.", "rev-vdW-DF2": 673.0, "r²SCAN+rVV10": 673.0, "optB88-vdW": 673.0, "RPBE": 573.0}], "agreement": {"margin": 25.0, "all methods but RPBE": {"on_each_member's_sign": {"agree": 3, "disagree": 0}, "on_each_pair's_order": {"agree": 3, "disagree": 0}}, "all methods": {"on_each_member's_sign": {"agree": 3, "disagree": 0}, "on_each_pair's_order": {"agree": 3, "disagree": 0}}, "r²SCAN+rVV10 against rev-vdW-DF2": {"on_each_member's_sign": {"agree": 3, "disagree": 0}, "on_each_pair's_order": {"agree": 3, "disagree": 0}, "mean_difference": 16.7, "mean_absolute_difference_as_percent_of_the_mean_size": 2.5, "mean_absolute_difference_in_changes_between_members_as_percent_of_their_mean_size": 33.3}, "optB88-vdW against rev-vdW-DF2": {"on_each_member's_sign": {"agree": 3, "disagree": 0}, "on_each_pair's_order": {"agree": 3, "disagree": 0}, "mean_difference": 16.7, "mean_absolute_difference_as_percent_of_the_mean_size": 2.5, "mean_absolute_difference_in_changes_between_members_as_percent_of_their_mean_size": 16.7}}}, {"quantity": "the width of the film's window of self-limited growth up to 400 °C, in K (25 for each temperature in it)", "methods_and_checks": ["Our own mean-field simulations of thermal ALD on one face of the film, every 25 °C from 50 to 650 °C, with rate constants from plane-wave DFT: rev-vdW-DF2's structures and vibrations, and each functional's single points. Doses are 10 Pa of the precursor for 2 s and 100 Pa of each co-reactant for 10 s. optB88-vdW is close kin to rev-vdW-DF2, and RPBE has no dispersion, which can give a molecule a false barrier to landing. The model has only the film's own surface and buries free carbon only where a quantity says so, so it can miss the decomposition that ends a real window. It assumes that by-products never return, so that an uphill cycle can run, that a dose of Si or B limits itself, and that just one layer of a compound film can react in a cycle, and mixes freely. It also assumes that H and a co-reactant's own species don't crowd the precursor's, though in DFT's layers they do. Many windows rest on that, so a note gives rev-vdW-DF2's value with shared crowding where it differs. Each cycle has its own list of steps, whose choice can change a carbon-bearing precursor's growth hundreds of times, and decide whether there is any. A full layer can jam, since a step's products need their whole size in it, which can give a false lack of growth. Growth can be very sensitive to those sizes: making one residue 7% smaller cut one cycle's a hundredfold, and giving fragments that differ only in H their own sizes, in place of one, moved some onsets by over 200 K, in several functionals alike. Growth counts as the film's where it's near its composition, the precursor doesn't go on depositing with its residues, and no one foreign solid stays favoured, with over one atom a nm² of its foreign elements on the face, through all the doses (in unlimited growth, the precursor's) of the last cycle, or of most of the last ones where they swing. One usually is after some dose, so a real film may be impure. Growth doesn't count as self-limited where a longer dose of the precursor, or of a co-reactant with Al or Zn, was found to raise the deposit steeply, to several layers. All four functionals put every checked deposition from a halide, a carbonyl or RuO4 too far uphill, by about half of its enthalpy's mean size, so a lack of growth, or etching, may be false even where they agree. This model missed our pass mark against published processes (70% of each outcome right, and temperatures within 50 K, better than guessing their median and 75% in order). So did an earlier version, whose cases guided its changes. It ran at its own doses, on flat faces, and is fitted to no case, but wasn't built blind to any. Growth counted, self-limited or not, at any temperature that the paper tried, unless one foreign solid stayed favoured. The figures are rev-vdW-DF2's. Its new cases are too few for a pass. Of 6 processes that grew the metal, it grew it in 3, but all of those are just old cases with one more dose. In 6 that grew an oxide or a nitride, it grew no metal, but nothing else either. For 7 precursors, its temperatures of decomposition were a mean 219 K from the published ones (42% of the absolute temperature; +162 K with its sign), or 120 K (23%; +40 K) if their carbon can become graphite, against 85 K for guessing their median. Many of the published ones are only upper bounds, and one is disputed. On the old cases, which are no test of the changes, it grew the metal in 19 of the 24 that did (RPBE in 4, and rev-vdW-DF2 in 2 if every adsorbate crowds every other), and wrongly in 3 of the 11 that didn't. It was off by 78 K (16%; +58 K) in 18 lowest reported temperatures of growth, against 47 K for guessing, and by 267 K (50%; +255 K) in 8 of decomposition, or 126 K (24%; +37 K) with graphite, against 86 K. Temperatures outside 50 to 650 °C count as those ends, and without graphite 9 of the 15 precursors didn't decompose below 650 °C. Most of the processes that grew the metal burn the ligands of Ru, Rh or Ir, and none confirms the model's growth from a chloride, or of a silicide or an aluminide. The model also missed our pass mark on published processes for Co, Cu, Ni, Pt, W and four nitrides, with no silicide or aluminide among them. They were listed beforehand, but the model was then changed after runs on closely related cycles, and a few weren't calculated. In rev-vdW-DF2 it grew the metal in 13 of 15 that did (7 if every adsorbate crowds every other, and 4 in RPBE), though two of those were only a Cu precursor's own decomposition. The count stayed at 13 until more of nitrogen's steps were added, which made it 14, but that came after these results had been seen, so the gain is no test. It grew the metal in just 2 of 12 more that had been set aside as poorer tests. It grew a conducting nitride in 2 of 10 that did, and only from 450 °C. Of 28 that gave an oxide, another nitride or nothing, it wrongly grew the conductor in 11 (4 with that crowding), and nothing in 14. With O₂ or O₃ as the only co-reactant, all 12 processes of Co, Cu, Ni and W really gave oxides, but it gave the metal in 7. It was off by a mean 122 K (23% of the absolute temperature; +89 K with its sign) in 11 lowest reported temperatures of growth, most of all on the nitrides, against 79 K for guessing their median. In 11 temperatures of decomposition, many only bounds and none on Cu or Ni, it was off by 264 K (51%; +264 K), or 135 K (26%; +84 K) with graphite, against 66 K. Those figures count as 650 °C the 2 that didn't grow below that, and the 7 that didn't decompose (1 with graphite)."], "members": [{"member": "Ir(100)", "note": "With shared crowding, 75 K. The precursor's own deposition leaves 75 K of rev-vdW-DF2's window if its carbon can also become graphite with no barrier. At 300 °C rev-vdW-DF2 favours solid C after Ir(cod)Cp, by 1.38 eV an atom; and IrO2 after O3, by 0.43 eV an atom. The model keeps such atoms on top, for another dose to remove, so a real film may be less pure, or that solid. The precursor's carbon has no sink in the model's main runs, so any that stays shuts the face, and limits the growth by assumption. A lack of deposition by the precursor alone, or a window's upper end, is therefore no sign that it's stable. In the other limit, if its carbon can also become graphite with no barrier, which may be too easy, the precursor alone first goes on depositing at 300 °C in rev-vdW-DF2. Only bare C atoms and chains become graphite, so any other fragments can jam the face, and delay that by over 100 K. IrO2 or IrO3 leaves as fast as its vapour pressure in the model allows at 325 to 650 °C in rev-vdW-DF2; 500 to 650 °C in r²SCAN+rVV10; 350 to 650 °C in optB88-vdW. That rate is an upper bound, and the pressure can be several powers of ten off, so any etching, onset or end of growth there is unsure. Up to 400 °C the film is etched as IrO3 in only some functionals (375 to 400 °C in rev-vdW-DF2; 400 °C in optB88-vdW; 50 to 400 °C in RPBE), so that may be their error. At 50 °C that gas's vapour pressure is about 1e-21 Pa in rev-vdW-DF2, 1e-30 Pa in r²SCAN+rVV10, 1e-22 Pa in optB88-vdW and 1e2 Pa in RPBE.", "rev-vdW-DF2": 150.0, "r²SCAN+rVV10": 175.0, "optB88-vdW": 175.0, "RPBE": 0.0}, {"member": "Ir(111)", "note": "With shared crowding, 25 K. At 350 °C rev-vdW-DF2 favours solid C after Ir(cod)Cp, by 0.85 eV an atom; and IrO2 after O3, by 0.95 eV an atom. The model keeps such atoms on top, for another dose to remove, so a real film may be less pure, or that solid. The precursor's carbon has no sink in the model's main runs, so any that stays shuts the face, and limits the growth by assumption. A lack of deposition by the precursor alone, or a window's upper end, is therefore no sign that it's stable. In the other limit, if its carbon can also become graphite with no barrier, which may be too easy, the precursor alone first goes on depositing at 450 °C in rev-vdW-DF2. Only bare C atoms and chains become graphite, so any other fragments can jam the face, and delay that by over 100 K. IrO2 or IrO3 leaves as fast as its vapour pressure in the model allows at 325 to 350 and 425 to 650 °C in rev-vdW-DF2; 500 to 650 °C in r²SCAN+rVV10; 325 to 650 °C in optB88-vdW. That rate is an upper bound, and the pressure can be several powers of ten off, so any etching, onset or end of growth there is unsure. Up to 400 °C the film is etched as IrO3 in only some functionals (400 °C in rev-vdW-DF2; 400 °C in optB88-vdW; 50 to 400 °C in RPBE), so that may be their error. At 50 °C that gas's vapour pressure is about 1e-21 Pa in rev-vdW-DF2, 1e-30 Pa in r²SCAN+rVV10, 1e-22 Pa in optB88-vdW and 1e2 Pa in RPBE.", "rev-vdW-DF2": 100.0, "r²SCAN+rVV10": 100.0, "optB88-vdW": 125.0, "RPBE": 0.0}, {"member": "Ir(211)", "note": "With shared crowding, 75 K. At 250 °C rev-vdW-DF2 favours solid C after Ir(cod)Cp, by 1.42 eV an atom; and IrO2 after O3, by 1.14 eV an atom. The model keeps such atoms on top, for another dose to remove, so a real film may be less pure, or that solid. In the model all sites are alike, and each fragment and top has the best place that was found, so on this face every site can act as the step's edge, and the terraces have no paths of their own. As the precursor lands, a ligand already lets go of much of its hold on the metal, so its binding includes that, and its first barriers aren't those of the whole molecule. Whether a search finds such a form is partly chance, and can make similar precursors' binding differ by over 2 eV. The precursor's carbon has no sink in the model's main runs, so any that stays shuts the face, and limits the growth by assumption. A lack of deposition by the precursor alone, or a window's upper end, is therefore no sign that it's stable. In the other limit, if its carbon can also become graphite with no barrier, which may be too easy, the precursor alone first goes on depositing at 400 °C in rev-vdW-DF2. Only bare C atoms and chains become graphite, so any other fragments can jam the face, and delay that by over 100 K. IrO2 or IrO3 leaves as fast as its vapour pressure in the model allows at 325 and 400 to 650 °C in rev-vdW-DF2; 500 to 650 °C in r²SCAN+rVV10; 325 to 650 °C in optB88-vdW; 75 °C in RPBE. That rate is an upper bound, and the pressure can be several powers of ten off, so any etching, onset or end of growth there is unsure. At 125 to 150 °C in rev-vdW-DF2 the cycles don't settle, but swing, and their mean is given. Such swings need the model's uniform layer, and may not be real. Up to 400 °C the film is etched as IrO3 in only some functionals (400 °C in rev-vdW-DF2; 400 °C in optB88-vdW; 50 to 400 °C in RPBE), so that may be their error. At 50 °C that gas's vapour pressure is about 1e-21 Pa in rev-vdW-DF2, 1e-30 Pa in r²SCAN+rVV10, 1e-22 Pa in optB88-vdW and 1e2 Pa in RPBE.", "rev-vdW-DF2": 275.0, "r²SCAN+rVV10": 225.0, "optB88-vdW": 225.0, "RPBE": 0.0}], "agreement": {"margin": 25.0, "all methods but RPBE": {"on_each_member's_sign": {"agree": 3, "disagree": 0}, "on_each_pair's_order": {"agree": 3, "disagree": 0}}, "all methods": {"on_each_member's_sign": {"agree": 0, "disagree": 0, "too_close_to_tell": 3}, "on_each_pair's_order": {"agree": 0, "disagree": 0, "too_close_to_tell": 3}}, "r²SCAN+rVV10 against rev-vdW-DF2": {"on_each_member's_sign": {"agree": 3, "disagree": 0}, "on_each_pair's_order": {"agree": 3, "disagree": 0}, "mean_difference": -8.33, "mean_absolute_difference_as_percent_of_the_mean_size": 14.3, "mean_absolute_difference_in_changes_between_members_as_percent_of_their_mean_size": 42.9}, "optB88-vdW against rev-vdW-DF2": {"on_each_member's_sign": {"agree": 3, "disagree": 0}, "on_each_pair's_order": {"agree": 3, "disagree": 0}, "mean_difference": 0.0, "mean_absolute_difference_as_percent_of_the_mean_size": 19.0, "mean_absolute_difference_in_changes_between_members_as_percent_of_their_mean_size": 42.9}, "RPBE against rev-vdW-DF2": {"on_each_member's_sign": {"agree": 0, "disagree": 0, "too_close_to_tell": 3}, "on_each_pair's_order": {"agree": 0, "disagree": 0, "too_close_to_tell": 3}, "mean_difference": -175.0, "mean_absolute_difference_as_percent_of_the_mean_size": 100.0, "mean_absolute_difference_in_changes_between_members_as_percent_of_their_mean_size": 100.0}}}]}